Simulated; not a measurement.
{"series": "Core-level shifts of Cl in zinc-blende ZnSe", "what_changes": "its site, its partner and the charge", "about": "These values are gathered from the members' own records, and the series may have further members that aren't given here. A pair of members is compared in the methods that have both. The methods disagree on it if two put it in opposite orders, each by more than any stated margin, and it's otherwise too close to tell if one is within that margin. Signs are counted likewise. A percentage is null where the mean size is within the margin. Agreement between methods doesn't show that they're right.", "quantities": [{"quantity": "its Cl 2p shift, against the line of Cl_Se(+1) in the same crystal, in eV", "methods_and_checks": ["Each is a ΔSCF shift in VASP, with a whole core hole, on r²SCAN's structure in a cell of 216 sites, and is positive for a higher binding energy. A small v is a vacancy. This method missed its lab check: r²SCAN's shifts of hosts' atoms were a mean 56% off those measured for the same bonds at surfaces, at interfaces and in films, mostly too large at charged defects and too small at neutral ones, and its shifts of guests were 89% off. That of Si–H in silicon had the wrong sign, and no metal's line was checked."], "members": [{"member": "Cl_Se–H_i(0)", "note": "The Cl has 4 Zn at 2.37 to 2.94 Å.", "r²SCAN": -0.97, "HSE06": -0.99, "PBEsol": -0.91}, {"member": "Cl_Se–In_Zn(0)", "note": "The Cl has 3 Zn at 2.37 to 3.02 Å and 1 In at 2.94 Å.", "r²SCAN": -1.17, "HSE06": -1.2, "PBEsol": -1.06}, {"member": "Cl_Se–Li_Zn(0)", "note": "The Cl has 1 Li at 2.46 Å and 3 Zn at 2.57 to 2.58 Å.", "r²SCAN": -0.26, "HSE06": -0.28, "PBEsol": -0.24}, {"member": "Cl_Se–N_Se(0)", "note": "The Cl has 4 Zn at 2.52 to 3.16 Å.", "r²SCAN": -0.42, "HSE06": -0.43, "PBEsol": -0.4}, {"member": "Cl_Se–v_Zn(-1)", "note": "The Cl has 3 Zn at 2.47 to 2.48 Å.", "r²SCAN": -0.79, "HSE06": -0.82, "PBEsol": -0.72}], "agreement": {"margin": 0.1, "all methods": {"on_each_member's_sign": {"agree": 5, "disagree": 0}, "on_each_pair's_order": {"agree": 10, "disagree": 0}}, "HSE06 against r²SCAN": {"on_each_member's_sign": {"agree": 5, "disagree": 0}, "on_each_pair's_order": {"agree": 10, "disagree": 0}, "mean_difference": -0.022, "mean_absolute_difference_as_percent_of_the_mean_size": 3.0, "mean_absolute_difference_in_changes_between_members_as_percent_of_their_mean_size": 2.1}, "PBEsol against r²SCAN": {"on_each_member's_sign": {"agree": 5, "disagree": 0}, "on_each_pair's_order": {"agree": 10, "disagree": 0}, "mean_difference": 0.056, "mean_absolute_difference_as_percent_of_the_mean_size": 7.8, "mean_absolute_difference_in_changes_between_members_as_percent_of_their_mean_size": 9.7}}}]}